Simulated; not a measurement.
{"material": "Pmn2₁ Cu₂ZnSiS₄(010) on P-3m1 BaMg₂Bi₂(10-11)", "family": "junctions of semiconductors and insulators", "design": {"substrate": "BaMg2Bi2", "film": "Cu2ZnSiS4", "fit": 1}, "method": "One abrupt interface between two stoichiometric slabs in vacuum, at 0 K, with the film strained to the substrate. Indices are on the axes of each space group's standard setting. Each crystal was relaxed beforehand in r²SCAN+rVV10 in VASP. The learned potential PET-MAD ranked its faces and endings, and with D3 chose the arrangement, and but for magnetic metals and some other magnets set the film's thinning and inner displacements and each slab's far face, which DFT holds as they are. r²SCAN+rVV10 in our DFT code (PAW, 480 eV, dipole correction) relaxed up to 6 Å on each side of the interface, and the same atoms of each slab alone, for up to three pairs of endings. The values are those of the pair with the highest work of separation less the cost of its two cuts, which is the potential's less what the bare slabs gain in DFT. Band edges are those of the unstrained bulk crystals in HSE06, plus any spin–orbit shift, lined up by the atoms' potentials in each slab's middle, and followed to the interface along any field there. The spin–orbit shifts of BaMg₂Bi₂ are HSE06's own, on that build. They're how far the whole zone's edges move, against the mean potential, when the coupling is turned on. The spin–orbit shifts of Cu₂ZnSiS₄ are from r²SCAN in VASP.", "check_against_measurements": {"summary": "The valence offsets were compared with published measurements on 103 pairs, whatever face was measured, and the conduction offsets on 40, many of them derived from measured gaps. They were 0.91 and 0.93 eV off (root mean square). Half of the valence offsets were within 0.38 eV, but 19 missed by over 1 eV, and the worst by 3.9 eV. Sorted afterwards, those with a face that is said to be made neutral by a partly filled plane, or with a warning of a field, did no better than predicting no change, and those with a gap of over 6 eV were about 1.2 eV off. The work and the dipole are unchecked. About a fifth of the library was added after this comparison: most of its magnets, ordered alloys and semimetals, every crystal of over 24 atoms, and those with Pr, Nd or a noble gas.", "properties": {"valence offset": {"bar": "missed, with a mean error in a change of 0.92 eV, against a bar of 0.35 and 1.76 for predicting no change", "least_change_taken_as_resolved": "0.95 eV"}, "conduction offset": {"bar": "missed, with a mean error in a change of 0.70 eV, against a bar of 0.35 and 1.42 for predicting no change", "least_change_taken_as_resolved": "0.95 eV"}}}, "warnings": ["Nothing tests how far the two crystals would react in time, or whether this interface could be grown. Other faces, endings or oxygen contents can give very different values."], "caution": "Some of these results are doubtful; see the notes after them.", "substrate": {"formula": "BaMg2Bi2", "space_group": "P-3m1", "lattice_lengths_A": [4.86, 4.86, 8.248], "face": "(10-11)", "cells_in_the_ending": 1, "outer_planes_before_relaxing": "Mg, BaBi at 1.0 Å, Bi at 1.3 Å, Mg at 2.2 Å", "on_the_relaxed_bare_face": "each element's outermost atom lies at a depth of 0.0 Å for Mg, 0.3 Å for Bi and 0.6 Å for Ba", "hse06_gap_eV": 0.49, "r2scan_rvv10_gap_without_spin_orbit_coupling_eV": 1.05, "spin_orbit_coupling_included": true, "bare_ionisation_energy_eV": 3.27, "bare_electron_affinity_eV": 2.78}, "film": {"formula": "Cu2ZnSiS4", "space_group": "Pmn2_1", "lattice_lengths_A": [7.283, 6.384, 6.099], "face": "(010)", "cells_in_the_ending": 1, "outer_planes_before_relaxing": "Cu₂S₂, ZnSiS₂ at 1.1 Å", "on_the_relaxed_bare_face": "each element's outermost atom lies at a depth of 0.0 Å for S, 0.7 Å for Cu, 1.1 Å for Si and 1.1 Å for Zn", "note": "The lattice lengths are the unstrained crystal's, and the bare levels the strained film's.", "hse06_gap_eV": 2.7, "r2scan_rvv10_gap_without_spin_orbit_coupling_eV": 1.81, "spin_orbit_coupling_included": true, "bare_ionisation_energy_eV": 5.83, "bare_electron_affinity_eV": 3.13}, "fit": "2 cells of Cu₂ZnSiS₄(010) on 2 of BaMg₂Bi₂(10-11), with [10-1] along [2-1-1-3], in 90.0 Å² and 156 atoms; the film is strained by +5.0% and −3.5% in the plane and −1.0% along its normal", "values": {"valence_offset_eV": -2.1, "conduction_offset_eV": 0.11, "work_of_separation_J_per_m2": 0.5, "shortest_distance_across_A": 2.62, "interface_dipole_eV": 0.46, "alignment": "between types I and II, as the two conduction edges are nearly level"}, "standard_errors": {}, "definitions": {"valence_offset_eV": "The film's valence edge less the substrate's.", "conduction_offset_eV": "The film's conduction edge less the substrate's.", "work_of_separation_J_per_m2": "The energy to part the interface into two relaxed slabs, with the film still strained.", "shortest_distance_across_A": "The shortest distance between an atom of the substrate and one of the film.", "interface_dipole_eV": "How far joining raises the film's levels against the substrate's, from where a common vacuum level puts them."}, "search": ["the learned potential PET-MAD, with D3's dispersion, relaxed 32 placings, and has a work of separation of 0.59 J/m² for this one", "BaMg₂Bi₂ ends, before relaxing and in one cell of its face, in Mg, BaBi at 1.0 Å, Bi at 1.3 Å, Mg at 2.2 Å", "Cu₂ZnSiS₄ ends, before relaxing and in one cell of its face, in Cu₂S₂, ZnSiS₂ at 1.1 Å"], "other_endings": [], "bonding": "shortest distance across 2.62 Å (Cu–Bi, the film's atom first); contacts within 1.17 times their covalent radii and 0.7 Å of both atoms' shortest: Cu–Bi 2.2 per nm² at 2.62–2.78 Å, S–Mg 2.2 per nm² at 2.64–2.65 Å, Cu–Mg 3.3 per nm² at 2.86–3.15 Å, S–Ba 2.2 per nm² at 3.28–3.55 Å, Cu–Ba 1.1 per nm² at 3.90 Å", "structure": {"cell_A": [[2.43, 9.26, 0.0], [-9.721, 0.0, 0.0], [0.0, 0.0, 53.76]], "symbols": "Mg Bi Ba Bi Mg Mg Bi Ba Bi Mg Mg Bi Ba Bi Mg Mg Bi Ba Bi Mg Mg Bi Ba Bi Mg Mg Bi Ba Bi Mg Mg Bi Ba Bi Mg Mg Bi Ba Bi Mg Mg Bi Ba Bi Mg Mg Bi Ba Bi Mg Mg Bi Ba Bi Mg Mg Bi Ba Bi Mg S S Cu Cu S Si Zn S S Zn Si S Cu Cu S S S S Cu Cu S Si Zn S S Zn Si S Cu Cu S S S S Cu Cu S Si Zn S S Zn Si S Cu Cu S S S S Cu Cu S Si Zn S S Zn Si S Cu Cu S S S S Cu Cu S Si Zn S S Zn Si S Cu Cu S S S S Cu Cu S Si Zn S S Zn Si S Cu Cu S S", "substrate_atoms": 60, "positions_from_the_learned_potential_A": [[-2.43, 4.9, 7.24], [-4.86, 6.36, 7.53], [-2.43, 8.95, 7.81], [-2.43, 2.22, 8.06], [-4.86, 3.63, 8.96], [-4.86, 6.78, 10.46], [-2.43, 8.27, 11.31], [-2.43, 1.61, 11.6], [-4.86, 4.19, 11.85], [-2.43, 5.66, 12.68], [-2.43, 8.73, 14.26], [-2.43, 0.94, 15.09], [-4.86, 3.52, 15.35], [-2.43, 6.1, 15.6], [-4.86, 7.57, 16.43], [-2.43, 1.38, 18.01], [-4.86, 2.85, 18.84], [-2.43, 5.43, 19.1], [-4.86, 8.02, 19.35], [-4.86, 0.22, 20.18], [-4.86, 3.3, 21.76], [-2.43, 4.76, 22.59], [-4.84, 7.33, 22.92], [-4.92, 0.67, 23.15], [-2.42, 2.07, 23.77], [-2.37, 5.19, 25.44], [-4.76, 6.61, 26.41], [-2.46, 9.25, 27.05], [-2.38, 2.42, 26.57], [-4.77, 3.83, 27.3], [-7.29, 4.9, 7.24], [-0.0, 6.36, 7.53], [-7.29, 8.95, 7.81], [-7.29, 2.22, 8.06], [-0.0, 3.63, 8.96], [0.0, 6.78, 10.46], [-7.29, 8.27, 11.31], [-7.29, 1.61, 11.6], [-0.0, 4.19, 11.85], [-7.29, 5.66, 12.68], [-7.29, 8.73, 14.26], [-7.29, 0.94, 15.09], [-0.0, 3.52, 15.35], [-7.29, 6.1, 15.6], [0.0, 7.57, 16.43], [-7.29, 1.38, 18.01], [0.0, 2.85, 18.84], [-7.29, 5.43, 19.1], [-0.0, 8.02, 19.35], [0.0, 0.22, 20.18], [-0.0, 3.3, 21.76], [-7.29, 4.76, 22.59], [-0.02, 7.36, 22.9], [0.04, 0.63, 23.1], [-7.34, 2.16, 23.95], [-7.39, 5.3, 25.57], [-0.05, 6.76, 26.34], [-7.25, 9.22, 26.88], [-7.41, 2.7, 26.89], [-0.26, 4.14, 27.51], [0.61, 2.95, 46.52], [-2.66, 0.48, 46.51], [-0.8, 4.47, 45.83], [-3.87, 2.18, 45.83], [0.04, 6.5, 45.52], [-7.35, 3.57, 45.46], [-0.71, 1.3, 45.38], [-2.9, 4.08, 45.24], [-7.74, 4.05, 43.38], [0.55, 5.87, 43.34], [-2.47, 3.54, 43.22], [-1.16, 1.87, 43.16], [-2.77, 7.03, 42.29], [-5.85, 4.67, 42.29], [-1.47, 5.17, 42.23], [-4.32, 3.0, 42.23], [0.56, 2.99, 40.09], [-2.69, 0.53, 40.09], [-0.95, 4.66, 40.06], [-3.96, 2.39, 40.06], [0.06, 6.5, 39.18], [-7.33, 3.54, 39.08], [-0.66, 1.23, 39.0], [-2.86, 4.05, 38.97], [-7.72, 4.05, 37.05], [0.56, 5.86, 37.02], [-2.47, 3.54, 36.93], [-1.15, 1.87, 36.83], [-2.75, 7.01, 35.96], [-5.82, 4.67, 35.95], [-1.47, 5.16, 35.93], [-4.31, 2.99, 35.93], [0.57, 2.99, 33.77], [-2.65, 0.52, 33.74], [-0.94, 4.67, 33.76], [-3.98, 2.35, 33.76], [0.07, 6.48, 32.84], [-7.34, 3.54, 32.77], [-0.63, 1.25, 32.67], [-2.82, 4.0, 32.67], [-7.76, 4.09, 30.71], [0.47, 5.92, 30.65], [-2.46, 3.52, 30.62], [-1.0, 1.94, 30.45], [-3.61, 6.08, 28.71], [-5.67, 4.63, 30.18], [-1.6, 5.16, 29.53], [-4.35, 2.91, 29.73], [-3.03, 7.58, 46.52], [-6.3, 5.11, 46.51], [-4.45, 9.1, 45.83], [-7.51, 6.81, 45.83], [-6.03, 1.87, 45.52], [-1.27, 8.2, 45.46], [-4.35, 5.93, 45.38], [-6.55, 8.71, 45.24], [-1.66, 8.68, 43.38], [-5.52, 1.24, 43.34], [-6.12, 8.17, 43.22], [-4.81, 6.5, 43.16], [-8.85, 2.4, 42.29], [-2.2, 0.04, 42.29], [-7.55, 0.54, 42.23], [1.76, 7.63, 42.23], [-3.09, 7.62, 40.09], [-6.33, 5.16, 40.09], [-7.03, 0.03, 40.06], [-7.61, 7.02, 40.06], [-6.01, 1.87, 39.18], [-1.26, 8.17, 39.08], [-4.3, 5.86, 39.0], [-6.5, 8.68, 38.97], [-1.65, 8.68, 37.05], [-5.52, 1.23, 37.02], [-6.12, 8.17, 36.93], [-4.8, 6.5, 36.83], [-8.83, 2.38, 35.96], [-2.17, 0.04, 35.95], [-7.55, 0.53, 35.93], [1.77, 7.62, 35.93], [-3.04, 7.65, 33.77], [-6.32, 5.14, 33.77], [-7.03, 0.02, 33.77], [-7.63, 6.98, 33.76], [-6.03, 1.86, 32.9], [-1.23, 8.17, 32.72], [-4.23, 5.83, 32.82], [-6.51, 8.67, 32.72], [-1.63, 8.63, 30.67], [-5.58, 1.11, 30.8], [-6.11, 8.13, 30.7], [-4.69, 6.55, 30.68], [-8.63, 2.38, 29.43], [0.44, 9.25, 30.14], [-7.52, 0.4, 29.6], [1.84, 7.6, 29.6]], "relaxed_positions_A": [[-2.43, 4.9, 7.24], [-4.86, 6.36, 7.53], [-2.43, 8.95, 7.81], [-2.43, 2.22, 8.06], [-4.86, 3.63, 8.96], [-4.86, 6.78, 10.46], [-2.43, 8.27, 11.31], [-2.43, 1.61, 11.6], [-4.86, 4.19, 11.85], [-2.43, 5.66, 12.68], [-2.43, 8.73, 14.26], [-2.43, 0.94, 15.09], [-4.86, 3.52, 15.35], [-2.43, 6.1, 15.6], [-4.86, 7.57, 16.43], [-2.43, 1.38, 18.01], [-4.86, 2.85, 18.84], [-2.43, 5.43, 19.1], [-4.86, 8.02, 19.35], [-4.86, 0.22, 20.18], [-4.86, 3.3, 21.76], [-2.43, 4.76, 22.59], [-4.84, 7.33, 22.86], [-4.91, 0.66, 23.17], [-2.41, 2.08, 23.8], [-2.37, 5.22, 25.43], [-4.78, 6.62, 26.41], [-2.45, 9.26, 26.81], [-2.38, 2.44, 26.62], [-4.76, 3.85, 27.3], [-7.29, 4.9, 7.24], [-0.0, 6.36, 7.53], [-7.29, 8.95, 7.81], [-7.29, 2.22, 8.06], [-0.0, 3.63, 8.96], [0.0, 6.78, 10.46], [-7.29, 8.27, 11.31], [-7.29, 1.61, 11.6], [0.0, 4.19, 11.85], [-7.29, 5.66, 12.68], [-7.29, 8.73, 14.26], [-7.29, 0.94, 15.09], [0.0, 3.52, 15.35], [-7.29, 6.1, 15.6], [0.0, 7.57, 16.43], [-7.29, 1.38, 18.01], [0.0, 2.85, 18.84], [-7.29, 5.43, 19.1], [0.0, 8.02, 19.35], [0.0, 0.22, 20.18], [0.0, 3.3, 21.76], [-7.29, 4.76, 22.59], [-0.01, 7.35, 22.87], [0.02, 0.61, 23.11], [-7.35, 2.14, 23.91], [-7.4, 5.29, 25.53], [-0.04, 6.77, 26.39], [-7.25, 9.23, 26.81], [-7.39, 2.7, 26.91], [-0.24, 4.13, 27.52], [0.63, 2.95, 46.55], [-2.64, 0.49, 46.54], [-0.79, 4.47, 45.86], [-3.85, 2.18, 45.86], [0.06, 6.51, 45.55], [-7.33, 3.57, 45.49], [-0.69, 1.31, 45.4], [-2.88, 4.09, 45.27], [-7.72, 4.06, 43.41], [0.57, 5.87, 43.37], [-2.46, 3.54, 43.25], [-1.14, 1.87, 43.18], [-2.75, 7.03, 42.32], [-5.83, 4.67, 42.32], [-1.45, 5.18, 42.26], [-4.3, 3.0, 42.26], [0.57, 2.99, 40.12], [-2.67, 0.53, 40.12], [-0.94, 4.67, 40.09], [-3.95, 2.39, 40.09], [0.08, 6.5, 39.21], [-7.32, 3.54, 39.11], [-0.64, 1.24, 39.02], [-2.84, 4.06, 38.99], [-7.7, 4.06, 37.08], [0.58, 5.87, 37.05], [-2.46, 3.54, 36.96], [-1.13, 1.87, 36.86], [-2.73, 7.02, 35.99], [-5.8, 4.67, 35.98], [-1.45, 5.16, 35.96], [-4.29, 2.99, 35.96], [0.57, 3.0, 33.8], [-2.65, 0.54, 33.78], [-0.93, 4.68, 33.77], [-3.97, 2.36, 33.77], [0.08, 6.5, 32.84], [-7.34, 3.56, 32.78], [-0.63, 1.27, 32.66], [-2.82, 4.01, 32.69], [-7.78, 4.1, 30.74], [0.46, 5.95, 30.62], [-2.47, 3.54, 30.62], [-1.0, 1.97, 30.46], [-3.61, 6.11, 28.7], [-5.68, 4.67, 30.2], [-1.61, 5.19, 29.52], [-4.37, 2.94, 29.75], [-3.02, 7.58, 46.55], [-6.28, 5.12, 46.54], [-4.43, 9.1, 45.86], [-7.49, 6.82, 45.86], [-6.02, 1.88, 45.55], [-1.26, 8.2, 45.49], [-4.33, 5.94, 45.4], [-6.53, 8.72, 45.27], [-1.64, 8.69, 43.41], [-5.51, 1.24, 43.37], [-6.1, 8.17, 43.25], [-4.79, 6.5, 43.18], [-8.83, 2.4, 42.32], [-2.18, 0.04, 42.32], [-7.53, 0.55, 42.26], [1.78, 7.63, 42.26], [-3.07, 7.62, 40.12], [-6.31, 5.16, 40.12], [-7.01, 0.04, 40.09], [-7.59, 7.02, 40.09], [-5.99, 1.87, 39.21], [-1.24, 8.17, 39.11], [-4.28, 5.87, 39.02], [-6.49, 8.69, 38.99], [-1.63, 8.69, 37.08], [-5.5, 1.24, 37.05], [-6.1, 8.17, 36.96], [-4.78, 6.5, 36.86], [-8.81, 2.39, 35.99], [-2.15, 0.04, 35.98], [-7.53, 0.53, 35.96], [1.79, 7.62, 35.96], [-3.04, 7.65, 33.81], [-6.31, 5.16, 33.8], [-7.02, 0.02, 33.78], [-7.63, 6.99, 33.77], [-6.02, 1.88, 32.91], [-1.23, 8.19, 32.76], [-4.23, 5.84, 32.79], [-6.51, 8.69, 32.73], [-1.63, 8.65, 30.71], [-5.6, 1.13, 30.78], [-6.12, 8.16, 30.71], [-4.69, 6.58, 30.67], [-8.63, 2.42, 29.38], [0.43, 9.27, 30.14], [-7.53, 0.43, 29.6], [1.84, 7.62, 29.59]], "largest_force_eV_per_A": 0.031}, "notes_on_the_results": {"warnings": ["The joined cell has rearranged, moving an atom of Cu in Cu₂ZnSiS₄ by 1.6 Å, and another search could end elsewhere.", "The comparison with measurements had no search of the whole zone, and took every spin–orbit shift from r²SCAN, so it doesn't test how the edges of BaMg₂Bi₂ are found here."]}, "run_times": ["structure search with the learned potential PET-MAD and D3 (156 atoms): 290 s on 16 vCPUs (AMD EPYC).", "r²SCAN+rVV10 potentials and edges of a bulk crystal in our DFT code, 2 runs (5 to 16 atoms): 4 to 27 s each on 16 vCPUs (AMD EPYC).", "HSE06 band edges of a bulk crystal in our DFT code, 2 runs (5 to 16 atoms): 9 to 15 s each on 16 vCPUs (AMD EPYC).", "r²SCAN+rVV10 relaxation of a slab in our DFT code, 3 runs (60 to 156 atoms): 63 to 556 s each on 16 vCPUs (Intel Xeon).", "r²SCAN+rVV10 single point of a slab in our DFT code, 3 runs (60 to 156 atoms): 28 to 122 s each on 16 vCPUs (Intel Xeon).", "HSE06 band edges of BaMg₂Bi₂, at listed points and over the zone, in our DFT code (5 atoms): 14 s on 16 vCPUs (Intel Xeon).", "HSE06 band edges of BaMg₂Bi₂ over the zone, without and with spin–orbit coupling, each started from r²SCAN, in our DFT code (5 atoms): 392 s on 16 vCPUs (Intel Xeon).", "HSE06 band edges of Cu₂ZnSiS₄, at listed points and over the zone, in our DFT code (16 atoms): 20 s on 16 vCPUs (AMD EPYC)."]}